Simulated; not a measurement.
{"material": "Immm Rb₂PtS₂(001) on I4/mmm Ba₄Sb₂O(001)", "family": "junctions of semiconductors and insulators", "design": {"substrate": "Ba4Sb2O", "film": "Rb2PtS2", "fit": 1}, "method": "One abrupt interface between two stoichiometric slabs in vacuum, at 0 K, with the film strained to the substrate. Indices are on the axes of each space group's standard setting. Each crystal was relaxed beforehand in r²SCAN+rVV10 in VASP. The learned potential PET-MAD ranked its faces and endings, and with D3 chose the arrangement, and but for magnetic metals and some other magnets set the film's thinning and inner displacements and each slab's far face, which DFT holds as they are. r²SCAN+rVV10 in our DFT code (PAW, 480 eV, dipole correction) relaxed up to 6 Å on each side of the interface, and the same atoms of each slab alone, for up to three pairs of endings. The values are those of the pair with the highest work of separation less the cost of its two cuts, which is the potential's less what the bare slabs gain in DFT. Band edges are those of the unstrained bulk crystals in HSE06, plus any spin–orbit shift from r²SCAN in VASP, lined up by the atoms' potentials in each slab's middle, and followed to the interface along any field there.", "check_against_measurements": {"summary": "The valence offsets were compared with published measurements on 103 pairs, whatever face was measured, and the conduction offsets on 40, many of them derived from measured gaps. They were 0.91 and 0.93 eV off (root mean square). Half of the valence offsets were within 0.38 eV, but 19 missed by over 1 eV, and the worst by 3.9 eV. Sorted afterwards, those with a face that is said to be made neutral by a partly filled plane, or with a warning of a field, did no better than predicting no change, and those with a gap of over 6 eV were about 1.2 eV off. The work and the dipole are unchecked. About a fifth of the library was added after this comparison: most of its magnets, ordered alloys and semimetals, every crystal of over 24 atoms, and those with Pr, Nd or a noble gas.", "properties": {"valence offset": {"bar": "missed, with a mean error in a change of 0.92 eV, against a bar of 0.35 and 1.76 for predicting no change", "least_change_taken_as_resolved": "0.95 eV"}, "conduction offset": {"bar": "missed, with a mean error in a change of 0.70 eV, against a bar of 0.35 and 1.42 for predicting no change", "least_change_taken_as_resolved": "0.95 eV"}}}, "known_limit": "Our DFT code often warns that a k-mesh, which is shifted off Γ, lacks the crystal's symmetry. For 107 bulk crystals with that warning, the HSE06 gaps were within 0.1 eV of VASP's. Its effect on the slabs is untested.", "warnings": ["Nothing tests how far the two crystals would react in time, or whether this interface could be grown. Other faces, endings or oxygen contents can give very different values."], "caution": "Some of these results are doubtful; see the notes after them.", "substrate": {"formula": "Ba4Sb2O", "space_group": "I4/mmm", "lattice_lengths_A": [5.251, 5.251, 18.231], "face": "(001)", "cells_in_the_ending": 1, "outer_planes_before_relaxing": "Ba, Sb at 0.6 Å", "on_the_relaxed_bare_face": "each element's outermost atom lies at a depth of 0.0 Å for Ba, 0.5 Å for Sb and 2.6 Å for O", "hse06_gap_eV": 0.96, "r2scan_rvv10_gap_without_spin_orbit_coupling_eV": 0.91, "spin_orbit_coupling_included": true, "bare_ionisation_energy_eV": 3.52, "bare_electron_affinity_eV": 2.56}, "film": {"formula": "Rb2PtS2", "space_group": "Immm", "lattice_lengths_A": [3.641, 7.262, 9.792], "face": "(001)", "cells_in_the_ending": 1, "outer_planes_before_relaxing": "Rb, PtS₂ at 1.9 Å", "on_the_relaxed_bare_face": "each element's outermost atom lies at a depth of 0.0 Å for Rb, 1.5 Å for Pt and 1.6 Å for S", "note": "The lattice lengths are the unstrained crystal's, and the bare levels the strained film's.", "hse06_gap_eV": 2.41, "r2scan_rvv10_gap_without_spin_orbit_coupling_eV": 1.5, "spin_orbit_coupling_included": true, "bare_ionisation_energy_eV": 2.56, "bare_electron_affinity_eV": 0.15}, "fit": "2 cells of Rb₂PtS₂(001) on 2 of Ba₄Sb₂O(001), with [100] along [1-10], in 55.2 Å² and 92 atoms; the film is strained by +2.3% and +2.0% in the plane and −1.0% along its normal", "values": {"valence_offset_eV": -1.61, "conduction_offset_eV": -0.15, "work_of_separation_J_per_m2": 0.53, "shortest_distance_across_A": 3.21, "interface_dipole_eV": -2.57, "alignment": "staggered (type II), with the lower conduction edge in Rb₂PtS₂ and the higher valence edge in Ba₄Sb₂O"}, "standard_errors": {}, "definitions": {"valence_offset_eV": "The film's valence edge less the substrate's.", "conduction_offset_eV": "The film's conduction edge less the substrate's.", "work_of_separation_J_per_m2": "The energy to part the interface into two relaxed slabs, with the film still strained.", "shortest_distance_across_A": "The shortest distance between an atom of the substrate and one of the film.", "interface_dipole_eV": "How far joining raises the film's levels against the substrate's, from where a common vacuum level puts them."}, "search": ["the learned potential PET-MAD, with D3's dispersion, relaxed 32 placings, and has a work of separation of 0.55 J/m² for this one", "Ba₄Sb₂O ends, before relaxing and in one cell of its face, in Ba, Sb at 0.6 Å", "Rb₂PtS₂ ends, before relaxing and in one cell of its face, in Rb, PtS₂ at 1.9 Å"], "other_endings": [], "bonding": "shortest distance across 3.21 Å (S–Ba, the film's atom first); contacts within 1.17 times their covalent radii and 0.7 Å of both atoms' shortest: S–Ba 3.6 per nm² at 3.21–3.38 Å, Pt–Ba 3.6 per nm² at 3.47–3.48 Å, Rb–Ba 7.3 per nm² at 3.70–3.85 Å, Rb–Sb 7.3 per nm² at 3.73–3.90 Å", "structure": {"cell_A": [[5.251, 5.251, 0.0], [-5.251, 5.251, 0.0], [0.0, 0.0, 64.0]], "symbols": "Ba Sb Ba Ba O Sb Ba Ba Sb Ba Ba O Sb Ba Ba Sb Ba Ba O Sb Ba Ba Sb Ba Ba O Sb Ba Ba Sb Ba Ba O Sb Ba Ba Sb Ba Ba O Sb Ba Rb Pt S S Rb Rb Pt S S Rb Rb Pt S S Rb Rb Pt S S Rb Rb Pt S S Rb Rb Pt S S Rb Rb Pt S S Rb Rb Pt S S Rb Rb Pt S S Rb Rb Pt S S Rb", "substrate_atoms": 42, "positions_from_the_learned_potential_A": [[-0.0, 0.0, 7.31], [-2.62, 7.88, 7.87], [-2.63, 5.25, 10.29], [0.0, 2.63, 10.29], [-5.25, 5.25, 9.94], [2.63, 2.63, 12.93], [0.0, 0.0, 13.53], [2.63, 2.63, 16.43], [-0.0, 10.5, 17.03], [0.0, 2.63, 19.53], [-2.63, 5.25, 19.53], [2.63, 2.63, 19.53], [0.0, 0.0, 22.04], [2.63, 2.63, 22.64], [-0.0, 10.5, 25.54], [2.63, 2.63, 26.14], [-2.69, 5.29, 28.75], [-0.01, 2.57, 28.61], [0.0, 10.5, 28.2], [-2.6, 7.85, 31.24], [-0.7, 0.72, 32.8], [-0.0, 5.25, 7.31], [-2.62, 2.63, 7.87], [2.62, 5.25, 10.29], [0.0, 7.88, 10.29], [0.01, 5.25, 9.94], [-2.63, 2.63, 12.93], [0.0, 5.25, 13.53], [2.63, 7.88, 16.43], [-0.0, 5.25, 17.03], [0.0, 7.88, 19.53], [2.63, 5.25, 19.53], [2.63, 7.88, 19.53], [0.0, 5.25, 22.04], [-2.63, 2.63, 22.64], [-0.0, 5.25, 25.54], [2.63, 7.88, 26.14], [2.68, 5.27, 28.61], [-0.04, 7.95, 28.75], [0.04, 5.21, 28.9], [2.52, 7.98, 31.1], [0.22, 5.04, 31.5], [0.29, 7.58, 56.69], [2.91, 4.95, 55.1], [0.05, 10.45, 55.11], [3.16, 7.34, 55.11], [0.29, 7.58, 53.17], [4.22, 6.27, 52.08], [1.6, 8.89, 50.21], [1.36, 6.51, 50.22], [-0.79, 8.65, 50.22], [4.22, 6.27, 48.38], [0.28, 7.58, 47.21], [2.91, 4.95, 45.37], [0.05, 10.45, 45.37], [3.15, 7.34, 45.37], [0.29, 7.58, 43.53], [4.22, 6.27, 42.36], [1.6, 8.89, 40.52], [1.36, 6.51, 40.52], [-0.79, 8.65, 40.52], [4.21, 6.28, 38.71], [0.34, 7.53, 37.56], [2.92, 4.94, 35.63], [-5.19, 5.19, 35.8], [-2.07, 2.07, 35.5], [0.18, 7.69, 34.03], [-2.33, 4.96, 56.69], [0.29, 2.33, 55.1], [-2.58, 7.82, 55.11], [0.53, 4.71, 55.11], [-2.34, 4.96, 53.17], [1.6, 3.64, 52.08], [-1.03, 6.27, 50.21], [-1.27, 3.88, 50.22], [-3.41, 6.02, 50.22], [1.6, 3.64, 48.38], [-2.34, 4.96, 47.21], [0.29, 2.33, 45.37], [-2.58, 7.82, 45.37], [0.53, 4.71, 45.37], [-2.34, 4.96, 43.53], [1.6, 3.64, 42.36], [-1.03, 6.27, 40.52], [-1.27, 3.88, 40.52], [-3.41, 6.02, 40.52], [1.59, 3.65, 38.74], [-2.28, 4.93, 37.56], [0.31, 2.33, 35.63], [-2.58, 7.84, 35.86], [0.57, 4.69, 35.37], [-2.44, 5.06, 34.04]], "relaxed_positions_A": [[-0.0, 0.0, 7.31], [-2.62, 7.88, 7.87], [-2.63, 5.25, 10.29], [0.0, 2.63, 10.29], [-5.25, 5.25, 9.94], [2.63, 2.63, 12.93], [0.0, 0.0, 13.53], [2.63, 2.63, 16.43], [0.0, 10.5, 17.03], [0.0, 2.63, 19.53], [-2.63, 5.25, 19.53], [2.63, 2.63, 19.53], [0.0, 0.0, 22.04], [2.63, 2.63, 22.64], [0.0, 10.5, 25.54], [2.63, 2.63, 26.14], [-2.69, 5.29, 28.72], [-0.01, 2.56, 28.59], [0.0, 10.5, 28.19], [-2.6, 7.85, 31.28], [-0.71, 0.71, 32.79], [-0.0, 5.25, 7.31], [-2.62, 2.63, 7.87], [2.62, 5.25, 10.29], [0.0, 7.88, 10.29], [0.01, 5.25, 9.94], [-2.63, 2.63, 12.93], [0.0, 5.25, 13.53], [2.63, 7.88, 16.43], [0.0, 5.25, 17.03], [0.0, 7.88, 19.53], [2.63, 5.25, 19.53], [2.63, 7.88, 19.53], [0.0, 5.25, 22.04], [-2.63, 2.63, 22.64], [0.0, 5.25, 25.54], [2.63, 7.88, 26.14], [2.69, 5.26, 28.59], [-0.04, 7.95, 28.72], [0.03, 5.22, 28.88], [2.53, 7.98, 31.13], [0.18, 5.07, 31.39], [0.31, 7.58, 56.72], [2.93, 4.95, 55.13], [0.06, 10.44, 55.14], [3.17, 7.33, 55.14], [0.3, 7.58, 53.2], [4.24, 6.26, 52.11], [1.61, 8.89, 50.24], [1.37, 6.5, 50.25], [-0.77, 8.64, 50.25], [4.24, 6.26, 48.4], [0.3, 7.58, 47.24], [2.93, 4.95, 45.4], [0.06, 10.44, 45.4], [3.17, 7.33, 45.4], [0.3, 7.58, 43.56], [4.24, 6.26, 42.39], [1.61, 8.89, 40.55], [1.37, 6.5, 40.55], [-0.77, 8.64, 40.55], [4.23, 6.27, 38.7], [0.34, 7.53, 37.57], [2.93, 4.94, 35.69], [-5.18, 5.18, 35.8], [-2.07, 2.07, 35.56], [0.18, 7.68, 34.01], [-2.32, 4.95, 56.72], [0.3, 2.32, 55.13], [-2.57, 7.82, 55.14], [0.54, 4.71, 55.14], [-2.32, 4.95, 53.2], [1.61, 3.64, 52.11], [-1.01, 6.26, 50.24], [-1.25, 3.88, 50.25], [-3.4, 6.02, 50.25], [1.61, 3.64, 48.4], [-2.33, 4.95, 47.24], [0.3, 2.32, 45.4], [-2.57, 7.82, 45.4], [0.54, 4.71, 45.4], [-2.33, 4.95, 43.56], [1.61, 3.64, 42.39], [-1.01, 6.26, 40.55], [-1.25, 3.88, 40.55], [-3.4, 6.02, 40.55], [1.59, 3.65, 38.74], [-2.28, 4.92, 37.57], [0.32, 2.33, 35.69], [-2.58, 7.83, 35.88], [0.56, 4.69, 35.53], [-2.42, 5.07, 34.01]], "largest_force_eV_per_A": 0.057}, "notes_on_the_results": {"warnings": ["The joined cell has rearranged, moving an atom of Ba in Ba₄Sb₂O by 1.4 Å, and another search could end elsewhere.", "The crystals have begun to react or mix, and the values include that. These atoms have lost at least half of their shortest bonds to their own crystal, and are bonded to the other: 1 Ba of Ba₄Sb₂O (from O to S)."]}, "run_times": ["structure search with the learned potential PET-MAD and D3 (92 atoms): 113 s on 16 vCPUs (AMD EPYC).", "r²SCAN+rVV10 potentials and edges of a bulk crystal in our DFT code, 2 runs (5 to 7 atoms): 7 to 21 s each on 16 vCPUs (AMD EPYC, Intel Xeon).", "HSE06 band edges of a bulk crystal in our DFT code, 2 runs (5 to 7 atoms): 7 to 13 s each on 16 vCPUs (AMD EPYC).", "r²SCAN+rVV10 relaxation of a slab in our DFT code, 3 runs (42 to 92 atoms): 35 to 229 s each on 16 vCPUs (Intel Xeon).", "r²SCAN+rVV10 single point of a slab in our DFT code, 3 runs (42 to 92 atoms): 59 to 237 s each on 16 vCPUs (Intel Xeon)."]}